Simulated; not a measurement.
{"formula": "Hf3Pd12Ag", "space_group": "P4/mmm", "property": "plasma frequency and Fermi velocity", "method": {"name": "r²SCAN", "program": "The DFT code and BoltzTraP2 26.3.1", "known_error": "In our tests on 28 metals, its plasma frequencies missed the measured ones by 13% in the median and were mostly too high, most of all in the magnets Fe and FeSn, at 1.7 and 2.6 times the measured."}, "notes": ["BoltzTraP2 interpolated the bands from 546 irreducible k-points. The sums over the Fermi surface are at 300 K, without spin–orbit coupling. The plasma frequency is Drude's, unscreened. All electrons are taken to have one mean free path λ, which isn't calculated. Correlations that make electrons heavier are left out."], "values": {"plasma_frequency_eV": 3.71, "rms_fermi_velocity_1e5_m_per_s": 5.74, "resistivity_times_mean_free_path_1e-16_ohm_m2": 22.3, "lowest_plasma_frequency_eV": 2.65, "highest_plasma_frequency_eV": 4.15, "resistivity_times_mean_free_path_along_best_axis_1e-16_ohm_m2": 18.2, "resistivity_times_mean_free_path_along_worst_axis_1e-16_ohm_m2": 41.0}, "structure": {"cell": {"a": 3.973, "c": 15.956}, "sites": [["Hf", "1a", 0, 0, 0], ["Hf", "2g", 0, 0, 0.254], ["Pd", "1c", 0.5, 0.5, 0], ["Pd", "1d", 0.5, 0.5, 0.5], ["Pd", "2h", 0.5, 0.5, 0.2474], ["Pd", "4i", 0, 0.5, 0.1239], ["Pd", "4i", 0, 0.5, 0.3714], ["Ag", "1b", 0, 0, 0.5]], "relaxed_in": "r²SCAN", "starting_structure": "a guess, made by putting other elements into another crystal's structure, and relaxing or resizing it with learned potentials"}, "ground_state": {"method": "r²SCAN", "program": "dft", "energy_above_hull_meV_per_atom": 0, "magnetic_order": "none"}, "notes_on_the_results": {"notes": ["The plasma frequency is 4.15 eV in the ab plane and 2.65 along c, with a root mean square of 3.71. On their own k-mesh, these sums have 0.25 states per eV and atom at the Fermi level.", "The resistivity times λ is 18.2 × 10⁻¹⁶ Ω m² in the ab plane and 41.0 along c, with a harmonic mean of 22.3."]}, "run_times": {"this_property": ["r²SCAN single point with band energies, 7 runs (16 atoms, 196 k-points): from 14 s (bands at 44 k-points) to 84 s (bands at 546 k-points) on 16 vCPUs, summing to 6.0 min.", "BoltzTraP2, band interpolation and Boltzmann transport, 4 runs (16 atoms, 9 bands): from 5 s (44 irreducible k-points) to 9 s (546 irreducible k-points) on 4 vCPUs (AMD EPYC), summing to 26 s.", "Together these used 98 vCPU-minutes."]}}